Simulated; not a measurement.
{"material": "P4₂/mnm IrO₂(100) on P-4m2 Si₃Ge(112) [diamond structure (110)]", "family": "metals on semiconductors and insulators", "design": {"substrate": "Si3Ge", "film": "IrO2", "fit": 1}, "method": "One abrupt interface between two stoichiometric slabs in vacuum, at 0 K, with the film strained to the substrate. Indices are on the axes of each space group's standard setting. Each crystal was relaxed beforehand in r²SCAN+rVV10 in VASP. The learned potential PET-MAD ranked its faces and endings, and with D3 chose the arrangement, and but for magnetic metals and some other magnets set the film's thinning and inner displacements and each slab's far face, which DFT holds as they are. r²SCAN+rVV10 in our DFT code (PAW, 480 eV, dipole correction) relaxed up to 6 Å on each side of the interface, and the same atoms of each slab alone, for up to three pairs of endings. The values are those of the pair with the highest work of separation less the cost of its two cuts, which is the potential's less what the bare slabs gain in DFT. Band edges are those of the unstrained bulk crystals in HSE06, plus any spin–orbit shift from r²SCAN in VASP, lined up by the atoms' potentials in each slab's middle, and followed to the interface along any field there.", "check_against_measurements": {"summary": "The barriers were compared with published measurements on 249 pairs, whatever face was measured and with a pair's two barriers related by its measured gap, and were 0.45 eV off for electrons and 0.53 for holes (root mean square), with the largest misses on wide gaps. Their differences between two substrates under one metal beat predicting none, though for electrons only narrowly without the gaps of over 5 eV, but those between two metals on one substrate didn't: they were 0.44 eV off against 0.38, though 70% of those measured at 0.2 eV or more had the right sign. The works were compared with those of 62 pairs, mostly from liquid drops on ceramics or glass and then raised by 28% (the median by which the solid metals' calculated surface energies exceed their liquids' measured surface tensions), and were 0.76 J/m² too high on average, most of all on nitrides, SiC and diamond, and their differences were worse than predicting none (1.04 against 0.54 J/m²). The dipole is unchecked. Where two metals' barriers were calculated to differ by 0.65 eV or more, the measured difference was typically a third of that, so a ranking of metals is the calculation's, and may not hold in real contacts. The 25 electron barriers that were calculated at 0.6 eV or less, with 1.5 eV or more for holes, were 0.5 eV too low on average. About a fifth of the library was added after this comparison: most of its magnets, ordered alloys and semimetals, every crystal of over 24 atoms, and those with Pr, Nd or a noble gas. Eleven electron barriers with those metals, seven of them Cr's, were then 0.77 eV off, or 0.43 without Cr on BN, which was 2.2 eV too low. Three more were stopped unfinished.", "properties": {"electron barrier": {"bar": "missed, with an error in a change of substrate of 0.63 eV, against a bar of 0.40 and 1.31 for predicting no change", "least_change_taken_as_resolved": "0.65 eV"}, "hole barrier": {"bar": "missed, with an error in a change of substrate of 0.80 eV, against a bar of 0.40 and 1.71 for predicting no change", "least_change_taken_as_resolved": "0.8 eV"}}, "failed": {"a barrier's change between two metals on one substrate": "an error of 0.44 eV, against a bar of 0.40 and 0.38 for predicting no change", "work of separation": "an error in a change of 1.04 J/m², against a bar of 0.45 and 0.54 for predicting no change"}}, "known_limit": "Against measurements of liquid metals on crystals with a gap, this method's works of separation did worse than predicting no change. They are those of ideal, clean faces, and can be many times the measured ones, above all on diamond, SiC and nitrides.", "warnings": ["Si₃Ge is a small ordered cell, which stands for a crystal whose mixed atoms are usually disordered. Its gap and band edges may differ from a random one's by a few tenths of an eV.", "Nothing tests how far the two crystals would react in time, or whether this interface could be grown. Other faces, endings or oxygen contents can give very different values."], "caution": "Some of these results are doubtful; see the notes after them.", "substrate": {"formula": "Si3Ge", "space_group": "P-4m2", "lattice_lengths_A": [3.868, 3.868, 5.496], "face": "(112)", "cells_in_the_ending": 1, "outer_planes_before_relaxing": "Si₃Ge, Si₃Ge at 2.0 Å", "on_the_relaxed_bare_face": "each element's outermost atom lies at a depth of 0.0 Å for Ge and 0.3 Å for Si", "hse06_gap_eV": 0.82, "r2scan_rvv10_gap_without_spin_orbit_coupling_eV": 0.47, "spin_orbit_coupling_included": true, "bare_ionisation_energy_eV": 5.25, "bare_electron_affinity_eV": 4.43}, "film": {"formula": "IrO2", "space_group": "P4_2/mnm", "lattice_lengths_A": [4.47, 4.47, 3.159], "face": "(100)", "cells_in_the_ending": 1, "outer_planes_before_relaxing": "O, Ir at 0.9 Å, O at 1.7 Å, O at 2.2 Å", "on_the_relaxed_bare_face": "each element's outermost atom lies at a depth of 0.0 Å for O and 0.9 Å for Ir", "note": "The lattice lengths are the unstrained crystal's, and the bare levels the strained film's.", "bare_work_function_eV": 6.18}, "fit": "3 cells of IrO₂(100) on 1 of Si₃Ge(112), with [01-1] along [1-10], in 42.4 Å² and 106 atoms; the film is strained by +0.2% and −0.1% in the plane and +0.1% along its normal", "values": {"electron_barrier_eV": 0.67, "hole_barrier_eV": 0.15, "work_of_separation_J_per_m2": 3.64, "shortest_distance_across_A": 1.67, "interface_dipole_eV": 1.08}, "standard_errors": {"electron_barrier_eV": 0.2, "hole_barrier_eV": 0.2, "interface_dipole_eV": 0.2}, "definitions": {"electron_barrier_eV": "The substrate's conduction edge less the Fermi level.", "hole_barrier_eV": "The Fermi level less the substrate's valence edge.", "work_of_separation_J_per_m2": "The energy to part the interface into two relaxed slabs, with the film still strained.", "shortest_distance_across_A": "The shortest distance between an atom of the substrate and one of the film.", "interface_dipole_eV": "How far joining raises the film's levels against the substrate's, from where a common vacuum level puts them.", "standard_errors": "Rough allowances for tied endings, a field in a slab, charge in r²SCAN's bands or a semimetal's gap on the k-mesh. They aren't statistical, and leave out the method's own error."}, "search": ["the learned potential PET-MAD, with D3's dispersion, relaxed 32 placings, and has a work of separation of 3.46 J/m² for this one", "Si₃Ge ends, before relaxing and in one cell of its face, in Si₃Ge, Si₃Ge at 2.0 Å", "IrO₂ ends, before relaxing and in one cell of its face, in O, Ir at 0.9 Å, O at 1.7 Å, O at 2.2 Å", "Si₃Ge's indices are on its ordered cell's axes, and its (112) is the (110) face of its parent diamond structure", "the far face of Si₃Ge, away from the interface, is capped with hydrogen, which the count of atoms includes"], "other_endings": [], "bonding": "shortest distance across 1.67 Å (O–Si, the film's atom first); contacts within 1.17 times their covalent radii and 0.7 Å of both atoms' shortest: O–Si 4.7 per nm² at 1.67–1.75 Å, O–Ge 2.4 per nm² at 1.81 Å, Ir–Si 7.1 per nm² at 2.36–2.55 Å", "structure": {"cell_A": [[5.47, 0.0, 0.0], [0.0, 7.754, 0.0], [0.0, 0.0, 50.4]], "symbols": "Si Ge Si Si Si Ge Si Si Si Ge Si Si Si Ge Si Si Si Ge Si Si Si Ge Si Si Si Ge Si Si Si Ge Si Si Si Ge Si Si Si Ge Si Si Si Ge Si Si Si Ge Si Si H H H H O Ir O O Ir O O Ir O O Ir O O Ir O O Ir O O Ir O O Ir O O Ir O O Ir O O Ir O O Ir O O Ir O O Ir O O Ir O O Ir O O Ir O O Ir O", "substrate_atoms": 52, "positions_from_the_learned_potential_A": [[1.41, 3.8, 8.09], [2.72, 5.78, 8.1], [2.72, 1.87, 8.12], [1.35, 7.72, 8.12], [4.11, 1.85, 10.01], [0.01, 3.82, 10.02], [5.47, 7.69, 10.04], [4.1, 5.77, 10.04], [1.37, 7.66, 11.94], [2.73, 1.87, 11.96], [2.74, 5.75, 11.96], [1.37, 3.84, 11.98], [4.1, 5.72, 13.88], [0.0, 7.68, 13.9], [0.0, 3.8, 13.9], [4.1, 1.89, 13.92], [1.37, 3.79, 15.82], [2.74, 5.75, 15.83], [2.74, 1.88, 15.83], [1.37, 7.71, 15.85], [4.1, 1.86, 17.75], [0.0, 3.82, 17.77], [0.0, 7.7, 17.77], [4.1, 5.78, 17.79], [1.37, 7.69, 19.69], [2.74, 1.89, 19.71], [2.74, 5.77, 19.71], [1.37, 3.85, 19.73], [4.1, 5.76, 21.63], [0.0, 7.72, 21.65], [0.0, 3.84, 21.65], [4.1, 1.92, 21.67], [1.37, 3.83, 23.57], [2.74, 5.79, 23.59], [2.74, 1.91, 23.59], [1.37, 7.75, 23.61], [4.06, 1.91, 25.58], [0.02, 3.83, 25.59], [5.4, 7.74, 25.43], [4.13, 5.78, 25.51], [1.43, 7.7, 27.18], [2.67, 1.93, 27.57], [2.74, 5.76, 27.37], [1.33, 3.91, 27.64], [3.8, 6.02, 29.44], [5.39, 7.71, 28.94], [0.97, 4.09, 30.05], [3.56, 1.27, 29.74], [0.53, 3.8, 6.88], [3.62, 5.8, 6.86], [3.58, 1.84, 6.89], [0.48, 7.72, 6.91], [3.82, 0.35, 43.54], [5.18, 7.13, 42.54], [5.02, 1.21, 41.71], [4.1, 6.37, 41.15], [2.47, 7.16, 40.31], [0.84, 0.19, 39.46], [3.57, 0.19, 38.9], [5.2, 7.15, 38.05], [5.01, 1.21, 37.23], [4.1, 6.38, 36.64], [2.47, 7.16, 35.8], [0.82, 0.18, 34.97], [3.56, 0.18, 34.39], [5.21, 7.15, 33.54], [4.99, 1.18, 32.73], [4.12, 6.35, 32.06], [2.55, 7.26, 31.15], [0.85, 0.25, 30.46], [0.17, 5.52, 43.54], [1.53, 4.55, 42.54], [1.37, 6.38, 41.71], [0.45, 3.79, 41.15], [4.29, 4.57, 40.31], [2.66, 5.36, 39.46], [5.4, 5.36, 38.9], [1.55, 4.57, 38.05], [1.37, 6.38, 37.23], [0.46, 3.79, 36.64], [4.29, 4.58, 35.81], [2.67, 5.36, 34.98], [5.4, 5.37, 34.42], [1.56, 4.61, 33.58], [1.38, 6.4, 32.72], [0.37, 3.81, 32.21], [4.28, 4.54, 31.18], [2.34, 5.14, 30.42], [1.99, 2.94, 43.54], [3.35, 1.96, 42.54], [3.2, 3.79, 41.71], [2.28, 1.2, 41.15], [0.65, 1.99, 40.31], [4.49, 2.77, 39.46], [1.75, 2.77, 38.9], [3.38, 1.98, 38.05], [3.19, 3.79, 37.23], [2.28, 1.21, 36.64], [0.64, 1.99, 35.81], [4.47, 2.77, 34.99], [1.74, 2.78, 34.41], [3.39, 1.99, 33.57], [3.17, 3.79, 32.76], [2.32, 1.28, 32.1], [0.72, 2.09, 31.23], [4.36, 2.59, 30.42]], "relaxed_positions_A": [[1.41, 3.8, 8.09], [2.72, 5.78, 8.1], [2.72, 1.87, 8.12], [1.35, 7.72, 8.12], [4.11, 1.85, 10.01], [0.01, 3.82, 10.02], [5.47, 7.69, 10.04], [4.1, 5.77, 10.04], [1.37, 7.66, 11.94], [2.73, 1.87, 11.96], [2.74, 5.75, 11.96], [1.37, 3.84, 11.98], [4.1, 5.72, 13.88], [0.0, 7.68, 13.9], [0.0, 3.8, 13.9], [4.1, 1.89, 13.92], [1.37, 3.79, 15.82], [2.74, 5.75, 15.83], [2.74, 1.88, 15.83], [1.37, 7.71, 15.85], [4.1, 1.86, 17.75], [0.0, 3.82, 17.77], [0.0, 7.7, 17.77], [4.1, 5.78, 17.79], [1.37, 7.69, 19.69], [2.74, 1.89, 19.71], [2.74, 5.77, 19.71], [1.37, 3.85, 19.73], [4.1, 5.76, 21.63], [0.0, 7.72, 21.65], [0.0, 3.84, 21.65], [4.1, 1.92, 21.67], [1.37, 3.83, 23.57], [2.74, 5.79, 23.59], [2.74, 1.91, 23.59], [1.37, 7.75, 23.61], [4.07, 1.92, 25.57], [0.02, 3.84, 25.57], [5.42, 7.74, 25.45], [4.14, 5.79, 25.51], [1.45, 7.7, 27.21], [2.67, 1.95, 27.56], [2.76, 5.75, 27.37], [1.32, 3.93, 27.6], [3.91, 6.01, 29.41], [5.4, 7.74, 28.95], [1.0, 4.09, 30.02], [3.56, 1.28, 29.72], [0.53, 3.8, 6.88], [3.62, 5.8, 6.86], [3.58, 1.84, 6.89], [0.48, 7.72, 6.91], [3.8, 0.33, 43.53], [5.16, 7.11, 42.54], [5.0, 1.19, 41.7], [4.08, 6.35, 41.15], [2.45, 7.13, 40.3], [0.82, 0.16, 39.45], [3.55, 0.16, 38.9], [5.18, 7.13, 38.05], [4.99, 1.18, 37.22], [4.08, 6.36, 36.63], [2.45, 7.14, 35.8], [0.81, 0.17, 34.96], [3.55, 0.17, 34.39], [5.18, 7.13, 33.55], [4.99, 1.15, 32.74], [4.12, 6.36, 32.09], [2.54, 7.25, 31.16], [0.82, 0.23, 30.51], [0.15, 5.5, 43.53], [1.51, 4.52, 42.54], [1.35, 6.35, 41.7], [0.43, 3.76, 41.15], [4.27, 4.55, 40.3], [2.64, 5.33, 39.45], [5.38, 5.33, 38.9], [1.53, 4.54, 38.05], [1.35, 6.35, 37.22], [0.44, 3.77, 36.63], [4.28, 4.56, 35.81], [2.66, 5.35, 34.98], [5.39, 5.36, 34.43], [1.54, 4.59, 33.6], [1.35, 6.38, 32.74], [0.35, 3.82, 32.24], [4.25, 4.54, 31.22], [2.31, 5.16, 30.47], [1.97, 2.91, 43.53], [3.33, 1.94, 42.54], [3.18, 3.77, 41.7], [2.26, 1.18, 41.15], [0.63, 1.96, 40.3], [4.47, 2.75, 39.45], [1.73, 2.75, 38.9], [3.36, 1.96, 38.05], [3.17, 3.77, 37.22], [2.26, 1.19, 36.63], [0.63, 1.97, 35.8], [4.47, 2.75, 34.99], [1.74, 2.76, 34.41], [3.38, 1.97, 33.58], [3.16, 3.78, 32.77], [2.32, 1.27, 32.11], [0.69, 2.09, 31.27], [4.3, 2.57, 30.49]], "largest_force_eV_per_A": 0.029}, "notes_on_the_results": {"warnings": ["Alone, the slab of Si₃Ge has states deep in its gap, as a face that isn't fully reconstructed does. Its bare levels, the dipole and the work may therefore be far from a real surface's, and so may the line-up where the crystals hardly bond.", "The Fermi level has reached r²SCAN's own valence band, whose carriers hold it back, so the barriers are less sure. The edges are read just behind the relaxed atoms.", "The crystals have begun to react or mix, and the values include that. These atoms have lost at least half of their shortest bonds to their own crystal, and are bonded to the other: 1 Si of Si₃Ge (from Si to O)."]}, "run_times": ["structure search with the learned potential PET-MAD and D3 (106 atoms): 259 s on 16 vCPUs (AMD EPYC).", "r²SCAN+rVV10 potentials and edges of a bulk crystal in our DFT code (4 atoms): 4 s on 16 vCPUs (AMD EPYC).", "HSE06 band edges of a bulk crystal in our DFT code (4 atoms): 7 s on 16 vCPUs (AMD EPYC).", "r²SCAN+rVV10 relaxation of a slab in our DFT code, 3 runs (52 to 106 atoms): 51 to 107 s each on 16 vCPUs (Intel Xeon).", "r²SCAN+rVV10 single point of a slab in our DFT code, 3 runs (52 to 106 atoms): 46 to 288 s each on 16 vCPUs (Intel Xeon)."]}